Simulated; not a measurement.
{"series": "Pairs of B on a site of Ga with a defect on a site of N in wurtzite GaN, at the charge 0", "what_changes": "the partner", "about": "These values are gathered from the members' own records, and the series may have further members that aren't given here. A pair of members is compared in the methods that have both. The methods disagree on it if two put it in opposite orders, each by more than any stated margin, and it's otherwise too close to tell if one is within that margin. Signs are counted likewise. A percentage is null where the mean size is within the margin. Agreement between methods doesn't show that they're right.", "quantities": [{"quantity": "the relaxation volume, in Å³", "methods_and_checks": ["Plane-wave PAW DFT, from supercells' stresses, with each method on its own lattice. Against measurements, and as a share of their mean size, HSE06 missed the volumes of 12 dopants in Si, Ge, GaAs and diamond by 20% on average, the pressure shifts of 16 levels in Si, Ge, GaAs and InP by 19%, and the traceless dipoles of 6 defects in Si and diamond by 26%, with every clear sign right. Most of those levels' shifts are largely the band's own. No other host was checked, and so no oxide or nitride."], "members": [{"member": "As on a site of N", "HSE06": 4.4, "DD-r²SCAN": 4.6, "r²SCAN": 4.6}, {"member": "F on a site of N", "HSE06": -7.1, "DD-r²SCAN": -7.1, "r²SCAN": -7.2}, {"member": "P on a site of N", "HSE06": 1.2, "DD-r²SCAN": 1.6, "r²SCAN": 1.5}], "agreement": {"margin": 0.7, "all methods": {"on_each_member's_sign": {"agree": 3, "disagree": 0}, "on_each_pair's_order": {"agree": 3, "disagree": 0}}, "DD-r²SCAN against HSE06": {"on_each_member's_sign": {"agree": 3, "disagree": 0}, "on_each_pair's_order": {"agree": 3, "disagree": 0}, "mean_difference": 0.2, "mean_absolute_difference_as_percent_of_the_mean_size": 4.7, "mean_absolute_difference_in_changes_between_members_as_percent_of_their_mean_size": 3.5}, "r²SCAN against HSE06": {"on_each_member's_sign": {"agree": 3, "disagree": 0}, "on_each_pair's_order": {"agree": 3, "disagree": 0}, "mean_difference": 0.133, "mean_absolute_difference_as_percent_of_the_mean_size": 4.7, "mean_absolute_difference_in_changes_between_members_as_percent_of_their_mean_size": 3.5}}}]}